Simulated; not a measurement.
{"formula": "SnAs2Se4", "space_group": "R-3m", "property": "orbital make-up of the electronic states", "method": {"name": "r²SCAN+rVV10, with Löwdin's projections of the states", "program": "our DFT code", "known_error": "In our tests on 61 crystals, our DFT code and VASP agreed within 0.05 eV on a centre and 1 point on a share nine times in ten, but another choice of orbitals often changes a share by 10 to 60% of itself, and typically moves a centre by 0.1 eV, or by 0.3 for an early metal's d and 0.7 for a metal's p."}, "notes": ["Our DFT code projects the states on free atoms' orbitals, made orthogonal by Löwdin's method, and our own script averages over energy, so counts and shares are approximate.", "A shell's centre is the mean energy of the middle 80% of its filled states, over all its element's atoms, and its marks are the means around their 10% and 90% points. Its count includes its share of the bonds, so a formally empty shell has one too.", "Energies are from the valence-band top, and states are counted down to −17 eV. A shell may have gaps between its marks, so its centre is a mean and needn't be a level. Weight in a distant band can pull a mark far out, and the centre too.", "The shares of the highest filled and the lowest empty state are means over any states that are degenerate with them. Those within 0.3 eV can differ, since a flatter band nearby can outweigh that state.", "The rest of the states lies in shells that aren't named, such as most elements' outer s, or in no orbital, as between the atoms.", "These states are calculated without spin–orbit coupling, which would split Se 4p and Sn 5p."], "caution": "The crystal's structure or ground state is in some doubt; see the notes after the results.", "structure": {"cell": {"a": 3.888, "c": 38.449}, "sites": [["Sn", "3a", 0, 0, 0], ["As", "6c", 0, 0, 0.4272], ["Se", "6c", 0, 0, 0.1298], ["Se", "6c", 0, 0, 0.2848]], "relaxed_in": "r²SCAN+rVV10", "starting_structure": "a guess, made by putting other elements into a structure that a learned potential had relaxed, and scaling its cell"}, "values": {"filled_shells": {"Sn 5s": {"electrons_per_atom": 1.8, "centre_eV": -5.87, "lower_mark_eV": -9.5, "upper_mark_eV": -0.4}, "Sn 5p": {"electrons_per_atom": 1.8, "centre_eV": null, "lower_mark_eV": null, "upper_mark_eV": -1.8}, "As 4s": {"electrons_per_atom": 1.9, "centre_eV": -10.55, "lower_mark_eV": -14.7, "upper_mark_eV": -2.4}, "As 4p": {"electrons_per_atom": 2.7, "centre_eV": null, "lower_mark_eV": null, "upper_mark_eV": -2.2}, "Se 4p": {"electrons_per_atom": 4.3, "centre_eV": -3.17, "lower_mark_eV": -6.8, "upper_mark_eV": -0.9}}, "shares_within_0.3_eV_of_the_valence_band_top_percent": {"Se 4p": 64, "Sn 5s": 16, "As 4p": 10, "As 4s": 5, "Sn 5p": 1, "the rest": 5}, "shares_within_0.3_eV_of_the_conduction_band_bottom_percent": {"As 4p": 52, "Se 4p": 17, "Sn 5p": 12, "the rest": 18}, "shares_of_the_highest_filled_state_percent": {"Se 4p": 71, "Sn 5s": 14, "As 4p": 5, "As 4s": 5, "the rest": 4}, "shares_of_the_lowest_empty_state_percent": {"As 4p": 56, "Sn 5p": 14, "Se 4p": 6, "the rest": 24}}, "ground_state": {"method": "r²SCAN+rVV10", "program": "our DFT code", "energy_above_hull_meV_per_atom": 80, "magnetic_order": "none"}, "notes_on_the_results": {"notes": ["Part of Sn 5p lies far down, among the s bands, which pull its lower mark down to −13.6 eV, and can pull its centre too, which comes out at −4.78 eV, so neither is given as a value.", "Part of As 4p lies far down, among the s bands, which pull its lower mark down to −10.9 eV, and can pull its centre too, which comes out at −4.61 eV, so neither is given as a value.", "The remaining notes are on the crystal's structure and ground state.", "In r²SCAN+rVV10, a gap as narrow as this crystal's is often half the real one, or less."]}, "run_times": {"this_property": ["Our DFT code, r²SCAN+rVV10 single point with density of states (7 atoms, 9×9×9 k-mesh, 17×17×17 k-mesh for the density of states): 27 s on 16 vCPUs (AMD EPYC)."]}}